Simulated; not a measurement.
{"series": "Cu in place of Ta at the dislocations of Ta", "what_changes": "the dislocation", "about": "These values are gathered from the members' own records, and the series may have further members that aren't given here. A pair of members is compared in the methods that have both. The methods disagree on it if two put it in opposite orders, each by more than any stated margin, and it's otherwise too close to tell if one is within that margin. Signs are counted likewise. A percentage is null where the mean size is within the margin. Agreement between methods doesn't show that they're right.", "quantities": [{"quantity": "the binding energy at the best place found, in eV (positive for attraction)", "methods_and_checks": ["Plane-wave PAW DFT, on periodic arrays of dislocations 1 to 4 nm apart. PBEsol relaxed the structures, or RPBE those of Fe, Co and Ni, and the other methods are single points. This kind of calculation narrowly missed its check against measurements. r²SCAN gave 9 of 13 bindings within a factor of 1.5 (median error 18%), while H in Al, N in Fe, O in Ta and Ag in Al were 36 to 70% too weak. Differences between like cases had 13 of 16 signs right, but a median error of 53%, where 50% was allowed. That covers only the hosts Al, Fe, Ni, Cu, Ag, Ta and W."], "members": [{"member": "1/2⟨111⟩ 71° mixed dislocation", "PBEsol": 0.82, "r²SCAN": 0.9, "RPBE": 0.79}, {"member": "1/2⟨111⟩ edge dislocation", "PBEsol": 0.75, "r²SCAN": 0.78, "RPBE": 0.68}, {"member": "1/2⟨111⟩ screw dislocation", "PBEsol": 0.25, "r²SCAN": 0.27, "RPBE": 0.25}, {"member": "⟨100⟩ edge dislocation", "PBEsol": 1.62, "r²SCAN": 1.69, "RPBE": 1.47}], "agreement": {"margin": 0.03, "all methods": {"on_each_member's_sign": {"agree": 4, "disagree": 0}, "on_each_pair's_order": {"agree": 6, "disagree": 0}}, "r²SCAN against PBEsol": {"on_each_member's_sign": {"agree": 4, "disagree": 0}, "on_each_pair's_order": {"agree": 6, "disagree": 0}, "mean_difference": 0.05, "mean_absolute_difference_as_percent_of_the_mean_size": 5.8, "mean_absolute_difference_in_changes_between_members_as_percent_of_their_mean_size": 5.3}, "RPBE against PBEsol": {"on_each_member's_sign": {"agree": 4, "disagree": 0}, "on_each_pair's_order": {"agree": 6, "disagree": 0}, "mean_difference": -0.0625, "mean_absolute_difference_as_percent_of_the_mean_size": 7.3, "mean_absolute_difference_in_changes_between_members_as_percent_of_their_mean_size": 11.7}}}]}